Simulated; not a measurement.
{"formula": "CoFeN2", "space_group": "R3m", "property": "altermagnetism and spin splitting", "method": {"name": "r²SCAN", "program": "dft", "known_error": "Its classing of a given order agreed with a second analysis for all 137 antiferromagnets in our tests, so it is as sure as the calculated order and structure."}, "notes": ["The remaining notes are on the crystal's structure and ground state.", "r²SCAN can give a metal moments that are too large, or that the real one lacks, and can choose the wrong order."], "caution": "The crystal's structure or ground state is in some doubt; see the notes after the results.", "structure": {"cell": {"a": 3.073, "c": 15.015}, "sites": [["Co", "3a", 0, 0, 0], ["Fe", "3a", 0, 0, 0.4977], ["N", "3a", 0, 0, 0.3734], ["N", "3a", 0, 0, 0.8742]], "relaxed_in": "r²SCAN", "starting_structure": "a guess, made by putting other elements into another crystal's structure, and relaxing or resizing it with learned potentials"}, "values": {"is_altermagnet": false, "largest_spin_moment_within_a_sphere_μB": 2.68}, "ground_state": {"method": "r²SCAN", "program": "dft", "energy_above_hull_meV_per_atom": 139, "magnetic_order": "antiferromagnetic"}, "notes_on_the_results": {"notes": ["In the calculated order, spins are opposed in 2/3 of the Co–Fe pairs at 3.04 Å and in 2/3 of the Co–Co pairs at 3.07 Å. The real crystal's pattern can be another.", "It isn't an altermagnet, since a translation takes one spin's atoms to the other's, which makes the two spins' bands the same at every k-point. None of the orders that were searched is one.", "The remaining notes are on the crystal's structure and ground state.", "In its magnetic order, a distortion strains the crystal by up to 2.3% and shifts atoms by up to 0.02 Å, which is averaged out in the structure that is given."]}}